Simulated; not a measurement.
{"formula": "Ra2GdNbO6", "space_group": "Fm-3m", "property": "magnetic ground state among collinear orders", "method": {"name": "r²SCAN", "program": "dft", "known_error": "On compounds whose moments are Gd's in our tests, it told rightly whether a magnet has a net moment or is an antiferromagnet in 74 of 88, and gave a net moment to 14 of the 68 antiferromagnets."}, "notes": ["The moments are spins alone, and a site's is that within a sphere whose radius is about 0.4 of its atom's shortest bond.", "The values with spin–orbit coupling rest on a further run, with no atom moved and the spins started along c. All the others leave it out.", "Nearly all the compounds of Ra from which the hull is built are copies of like elements' compounds, so a missing competing phase is likelier than usual.", "In a wide-gap oxide of Ti, V, Nb, Ta, Mo or W, the gap in r²SCAN is typically 0 to 15% below the measured edge of absorption, by our tests."], "caution": "Some of these results are doubtful; see the notes after them.", "values": {"magnetic_order": "ferromagnetic", "kind_of_order_is_decided_in_this_method": false, "net_moment_μB_per_formula_unit": 7.0, "magnetisation_T": 0.51, "site_moments_μB": {"Gd": 6.84}, "with_spin_orbit": {"sizes_of_spin_moments_μB": {"Gd": 6.81}, "net_spin_moment_μB_per_formula_unit": 6.97}, "without_it_on_the_same_k_points": {"sizes_of_spin_moments_μB": {"Gd": 6.84}, "net_spin_moment_μB_per_formula_unit": 7.0}, "list_of_orders": [{"order": "parallel spins", "energy_meV_per_magnetic_atom": 0}, {"order": "spins opposed in 2/3 of the Gd–Gd pairs at 6.08 Å", "energy_meV_per_magnetic_atom": 0.1}, {"order": "spins opposed in half of the Gd–Gd pairs at 6.08 Å", "energy_meV_per_magnetic_atom": 0.2}]}, "structure": {"cell": {"a": 8.597}, "sites": [["Ra", "8c", 0.25, 0.25, 0.25], ["Gd", "4a", 0, 0, 0], ["Nb", "4b", 0.5, 0.5, 0.5], ["O", "24e", 0.2667, 0, 0]], "relaxed_in": "r²SCAN", "starting_structure": "a guess, made by putting other elements into another crystal's structure, with its cell estimated from like compounds, by learned potentials and a fit to DFT's volumes"}, "ground_state": {"method": "r²SCAN", "program": "dft", "energy_above_hull_meV_per_atom": 0}, "notes_on_the_results": {"notes": ["By their coarse meshes of k-points, the list's energies can be several meV off.", "The lowest orders that were compared lie within 1 meV per magnetic atom of each other, so in this method the crystal would order only below about 10 K, if at all, unless other pairs of spins couple more strongly.", "The crystal's relaxation began in space group C2/m with 10 atoms in the primitive cell, and ended within 0.03 Å of the higher symmetry of space group Fm-3m.", "The magnetic order is undecided, since the lowest states are too close to rank with confidence. One of them has opposed spins and no net moment, and the values are for another.", "This is the lowest state found from three collinear starts. The list's distances and energies, per Gd, are from rougher runs with fewer k-points, on the structure relaxed from parallel spins. With the two compared states relaxed and with the full k-points, the best other state lies 0.2 meV per Gd higher. The gap depends on the order: in r²SCAN and on the same k-points, another state, with opposed spins and no net moment, has a gap that is 0.11 eV wider. In the rougher runs, an opposed order at +0.2 meV per Gd has a gap in r²SCAN that is 0.18 eV wider than parallel spins'."]}}